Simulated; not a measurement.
{"property": "the segregation of a surface solute to a step, and its effect on the step's energy", "crystal": "hcp Ru", "terrace": "(0001)", "step": "the B step (close-packed, with a triangular microfacet)", "guest": "Sn", "series": ["Solutes at the B step (close-packed, with a triangular microfacet) on Ru(0001), by the guest", "Sn as a solute at steps, by the surface and its step"], "method": "Plane-wave PAW DFT in VASP 6.6.1, in r²SCAN+rVV10, PBEsol and RPBE, with the datasets Ru and Sn_d (made for PBE), a cutoff of 400 eV and 0.3 eV of first-order Methfessel–Paxton smearing, from which the energies are extrapolated to none. In rVV10, b is 11.95. PBEsol relaxed the atoms, keeping their symmetry, until no force passed 0.018 eV/Å, with rough real-space projectors and 5 k-points in the whole zone. Each method's energy is a single point on that structure, stretched to the method's own bulk lattice, on 9 k-points in PBEsol and as dense a mesh in the others. The runs have no spin. There is no spin–orbit, zero-point or thermal term. No reconstruction was tried, though some real faces and edges have one. The slab is a (01-19) vicinal face of 138 atoms, about 5 layers thick with its lowest 69 atoms held, whose terraces are 10.5 Å wide on average, between A and B steps in turn. It has one guest in each 8.1 Å along the steps. All sites share that cell and k-mesh, and the single points have a dipole correction.", "definitions": "The guest took the place of one Ru atom in the top layer: in the terrace's middle, in the step's edge, or in its foot, which is the lower terrace's first bare row. It was also added against the step, where the next row would begin, and in each sort of hollow in the terrace's middle. Those slabs have one more Ru atom, which is counted at the bulk metal's energy, as if it came from a kink. Deeper sites, kinks and pairs of guests weren't tried, and any of them may lie lower. The binding is the lowest energy in the terrace's middle less the lowest at the step, so a positive one means that the guest gathers at steps. The ratio of occupancies is the Boltzmann factor of that alone, for dilute guests in equilibrium. The change in the step's energy is for moving one guest from the terraces to each 8.1 Å of step. Distances are PBEsol's, with the edge and the terrace's plane taken at the unrelaxed sites, and neighbours' coordinates are along the step, across it towards the lower terrace, and up from the terrace. A change in the work function is from the clean slab's, is converged only to about 0.04 eV, and is left out where a run's density hadn't settled enough for that.", "known_errors": "This method missed our check against 30 observations of whether a guest gathers at steps, which asked it to beat always guessing steps. The sign of r²SCAN+rVV10's binding was right in 27 of the 29 that it was run on, and PBEsol's and RPBE's in 28 of 30, exactly as many as by that guess. Every wrong sign was that of a binding within about 0.06 eV of zero, and r²SCAN+rVV10's for Fe in Pt compared unlike magnetic states. The test is weak: only two of the observed guests stay on terraces, several were seen as rows and not as single atoms, and it doesn't test the binding's size. Those counts are for our usual k-mesh. On a denser one, r²SCAN+rVV10's binding of S on Cu(100) goes from just under zero to 0.02 eV, which makes that sign wrong too. The cell's size is the largest numerical error that we found. In PBEsol tests of guests on Cu, Mo and Ru, terraces about 1.5 times as wide moved the binding by 0.01 to 0.12 eV, which is 5 to 40% of those over 0.1 eV. From five to seven layers, that of Cu in Mo ranged from 0.30 to 0.35 eV. From five to eight, that of In in Cu fell from 0.13 to 0.09 eV, though on a denser k-mesh only from 0.11 to 0.10. Denser meshes moved four guests' bindings by at most 0.02 eV (17%), but that of S on a thinner slab of Cu(100) from 0.03 to 0.06 eV. For 40 guests on Cu and Ag that we chose for their sensitivity to the mesh, one 1.4 times as dense each way as our usual one moved the bindings by a median of 0.03 eV and by at most 0.05 eV, and those over 0.1 eV by 4 to 30%. On Al, a mesh 1.7 times as dense each way as our usual one moved them by up to 0.05 eV, which took that of Ag from 0.25 to 0.20 eV (20%). Relaxing in each method moved those of In and O on Cu, which have no spin, by under 0.01 eV (5%). In r²SCAN+rVV10 it lowered that of Mo in Cu, whose moment differs between methods, by 0.03 eV (19%). Randomly moved starts found no lower site in four cases.", "binding_to_the_step_eV": {"r²SCAN+rVV10": 0.34, "PBEsol": 0.37, "RPBE": 0.33}, "agreement": "The methods agree on its sign, and their range is 12% of their mean.", "energies_relative_to_that_in_the_terrace_eV": {"in the edge": {"r²SCAN+rVV10": -0.34, "PBEsol": -0.37, "RPBE": -0.33}, "in the foot": {"r²SCAN+rVV10": 1.6, "PBEsol": 1.61, "RPBE": 1.45}, "added against the step": {"r²SCAN+rVV10": 0.07, "PBEsol": 0.0, "RPBE": 0.0}, "added on the terrace": {"r²SCAN+rVV10": 0.78, "PBEsol": 0.76, "RPBE": 0.59}}, "lowest_at_the_step": {"r²SCAN+rVV10": "in the edge", "PBEsol": "in the edge", "RPBE": "in the edge"}, "check_of_the_k_mesh": "On the relaxations' mesh, which is about 1.5 times as coarse each way, PBEsol's binding changes by +27 meV (7%), and its energies relative to the terrace by up to 52 meV. The values' own mesh usually errs by much less.", "log10_of_the_ratio_of_the_best_step_site's_occupancy_to_the_best_terrace_site's": {"25 °C": {"r²SCAN+rVV10": 5.8, "PBEsol": 6.3, "RPBE": 5.6}, "200 °C": {"r²SCAN+rVV10": 3.7, "PBEsol": 4.0, "RPBE": 3.5}, "400 °C": {"r²SCAN+rVV10": 2.6, "PBEsol": 2.8, "RPBE": 2.5}}, "change_in_the_step's_energy_at_this_coverage_meV_per_ang": {"r²SCAN+rVV10": -42, "PBEsol": -46, "RPBE": -41}, "clean_A_and_B_steps_mean_energy_from_thicker_slabs_meV_per_ang": {"r²SCAN+rVV10": 229, "PBEsol": 230, "RPBE": 187}, "sites": [{"site": 1, "place": "in the terrace", "nearest_atoms": "6 Ru of the terrace at 2.80 to 2.81 Å and 3 Ru beneath the surface at 2.94 to 2.96 Å", "above_the_terrace's_plane_ang": 0.36, "energy_relative_to_that_in_the_terrace_eV": {"r²SCAN+rVV10": 0.0, "PBEsol": 0.0, "RPBE": 0.0}, "neighbours_from_the_guest_ang": ["Ru 1.39 -2.40 -0.39", "Ru -1.39 -2.40 -0.39", "Ru 1.37 2.42 -0.44", "Ru 2.78 -0.01 -0.41", "Ru -2.78 -0.01 -0.41", "Ru -1.37 2.42 -0.44", "Ru 0.00 -1.55 -2.50", "Ru 1.34 0.78 -2.51", "Ru -1.34 0.78 -2.51"]}, {"site": 2, "place": "in the edge", "nearest_atoms": "2 Ru of the edge at 2.78 Å, 2 Ru of the foot at 2.82 Å, 2 Ru of the terrace at 2.84 Å and 1 Ru beneath the surface at 2.88 Å", "beyond_the_edge_ang": 0.06, "above_the_edge_ang": 0.22, "energy_relative_to_that_in_the_terrace_eV": {"r²SCAN+rVV10": -0.34, "PBEsol": -0.37, "RPBE": -0.33}, "neighbours_from_the_guest_ang": ["Ru 2.75 -0.15 -0.31", "Ru -2.75 -0.15 -0.31", "Ru 1.34 0.76 -2.36", "Ru -1.34 0.76 -2.36", "Ru 1.38 -2.47 -0.29", "Ru -1.38 -2.47 -0.29", "Ru 0.00 -1.62 -2.38"]}, {"site": 3, "place": "in the foot", "nearest_atoms": "2 Ru of the edge at 2.66 Å, 2 Ru of the terrace at 2.71 Å, 2 Ru of the foot at 2.76 Å and 5 Ru beneath the surface at 2.78 to 2.91 Å", "beyond_the_edge_ang": 0.95, "above_the_edge_ang": -1.88, "energy_relative_to_that_in_the_terrace_eV": {"r²SCAN+rVV10": 1.6, "PBEsol": 1.61, "RPBE": 1.45}, "neighbours_from_the_guest_ang": ["Ru -1.42 -1.19 1.92", "Ru 1.42 -1.19 1.92", "Ru -1.42 2.30 -0.26", "Ru 1.42 2.30 -0.26", "Ru 2.76 -0.14 -0.16", "Ru -2.76 -0.14 -0.16", "Ru 0.00 1.41 -2.39", "Ru -1.35 -0.94 -2.36", "Ru 1.35 -0.94 -2.36", "Ru -1.36 -2.57 -0.22", "Ru 1.36 -2.57 -0.22"]}, {"site": 4, "place": "added against the step", "nearest_atoms": "1 Ru of the foot at 2.74 Å, 2 Ru of the terrace at 2.75 Å and 2 Ru of the edge at 2.80 Å", "beyond_the_edge_ang": 2.34, "above_the_edge_ang": 0.09, "energy_relative_to_that_in_the_terrace_eV": {"r²SCAN+rVV10": 0.07, "PBEsol": 0.0, "RPBE": 0.0}, "neighbours_from_the_guest_ang": ["Ru 0.00 -1.59 -2.24", "Ru 1.39 0.81 -2.24", "Ru -1.39 0.81 -2.24", "Ru 1.36 -2.44 -0.16", "Ru -1.36 -2.44 -0.16"]}, {"site": 5, "place": "added on the terrace, in an hcp hollow", "nearest_atoms": "3 Ru of the terrace at 2.68 to 2.69 Å", "above_the_terrace's_plane_ang": 2.1, "energy_relative_to_that_in_the_terrace_eV": {"r²SCAN+rVV10": 0.78, "PBEsol": 0.76, "RPBE": 0.59}, "neighbours_from_the_guest_ang": ["Ru 1.40 0.79 -2.15", "Ru -1.40 0.79 -2.15", "Ru 0.00 -1.64 -2.13"]}, {"site": 6, "place": "added on the terrace, in an fcc hollow", "nearest_atoms": "3 Ru of the terrace at 2.69 to 2.74 Å", "above_the_terrace's_plane_ang": 2.17, "energy_above_this_place's_lowest_in_the_relaxations_eV": {"PBEsol": 0.1}}], "clean_slab_in_PBEsol": {"work_function_eV": 4.86, "atom_of_the_terrace": {"neighbours_within_3.1_ang": 9, "filled_d_states'_centre_relative_to_the_Fermi_level_eV": -2.71}, "atom_of_the_foot": {"neighbours_within_3.1_ang": 11, "filled_d_states'_centre_relative_to_the_Fermi_level_eV": -3.09}, "atom_of_the_edge": {"neighbours_within_3.1_ang": 7, "filled_d_states'_centre_relative_to_the_Fermi_level_eV": -2.6}}, "bulk_lattices_ang": {"r²SCAN+rVV10": {"a": 2.701, "c": 4.253}, "PBEsol": {"a": 2.687, "c": 4.235}, "RPBE": {"a": 2.728, "c": 4.299}}, "run_times": ["r²SCAN+rVV10 fit of a bulk lattice, in VASP (2 atoms): 517 s on 16 vCPUs (AMD EPYC).", "PBEsol fit of a bulk lattice, in VASP (2 atoms): 189 s on 16 vCPUs (AMD EPYC).", "RPBE fit of a bulk lattice, in VASP (2 atoms): 158 s on 16 vCPUs (AMD EPYC).", "PBEsol relaxation of a slab, in VASP, 10 runs (46 to 139 atoms): 730 to 4,348 s each on 32 vCPUs (AMD EPYC).", "PBEsol single point of a slab, in VASP, 10 runs (138 to 139 atoms): 1,377 to 4,052 s each on 32 vCPUs (AMD EPYC).", "r²SCAN+rVV10 single point of a slab, in VASP, 8 runs (138 to 139 atoms): 3,276 to 4,961 s each on 32 vCPUs (AMD EPYC, Intel Xeon).", "RPBE single point of a slab, in VASP, 8 runs (138 to 139 atoms): 1,452 to 2,960 s each on 32 vCPUs (AMD EPYC, Intel Xeon)."]}